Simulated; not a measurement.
{"film": "amorphous In–Ga–Sn–Zn oxide (In:Ga:Sn:Zn = 2:1:1:2)", "defect": "an oxygen vacancy", "series": "Oxygen vacancies in amorphous In–Ga–Sn–Zn oxide (In:Ga:Sn:Zn = 2:1:1:2), from site to site", "method": "Plane-wave PAW DFT in our DFT code, at the one k-point (¼, ¼, ¼) and at the film's own fixed lattice. r²SCAN found the structures, with the middle of a smooth cutoff at 330 eV in the searches and then at 540 eV. HSE06, DD-PBE0 and HISS are single points at those structures, at 510 eV. DD-PBE0 has 1/ε∞ = 0.259 of exact exchange, by the film's calculated ε∞, and HISS is a double range-separated hybrid. An even number of electrons was relaxed without spin, and then tested for a lower magnetic state in r²SCAN, but in the hybrids only at saddles with a narrow gap. \"HSE06, relaxed\" is no single point, but has each structure converged again in HSE06. At each charge DFT relaxed starting structures about the site, and for a full shell that stayed there a learned potential proposed more. The lowest form at the site was taken, which needn't be the lowest in the cell. Where hops were searched, it then settled, step by step, into any lower minimum that it reaches with its electrons kept, either over less than 0.2 eV or, if that minimum is no hop away, by a way no higher than its lowest hop. Values are for the settled form unless they say otherwise. A vacancy lies at that O site of the perfect film which is left over when all O are matched to those by the least movement, so it can move while trapped electrons stay on some of the same metals. An ionised one often settles at another site, and its main level then includes that move. Annealing, which wasn't done, would let an ionised one find lower sites and the glass close up further about it, and so raise its levels. Where no other start held two electrons, some moved metals or an O by 1 to 3 Å to make room for them, and how fast such a form arises is unknown. A hop moves an O or H by over 1.5 Å to another site, or changes what an H is bonded to. It keeps any trapped electrons at every minimum and saddle on its way, and in r²SCAN has a barrier back of at least 0.15 eV. Its barrier is r²SCAN's highest saddle over the start, with no zero-point energy or correction for images. Where it has several, those within 0.1 eV of that one were tested too, and some lower ones, as where its prefactor is large. Its rate adds the waiting time over any of them that lengthens the wait by a quarter or more in some method. An untested one may still be the slowest. A rate is along that one way, and counts no time in any minimum but the start. A hop's end may fall further. A single hop may be undone, so these aren't the activation energies of diffusion. Climbing-image nudged elastic bands (NEBs) ran towards the likeliest neighbouring minima. A saddle was sought at each hump, and any that converged was relaxed down both sides, until saddles, or NEBs with no hump, joined the two ends, or a few rounds had run. The lowest hops found are given, with each sort of end in turn. Rates are from harmonic transition-state theory with quantum modes and no thermal expansion, times Skodje and Truhlar's tunnelling factor for a parabolic barrier. A prefactor is one saddle's rate divided by exp(−barrier/kT), so it includes the zero-point energy, which the barrier leaves out. Every method's rate has r²SCAN's prefactor, in which any other mode within 15 cm⁻¹ of zero counts as 15. The modes are the whole cell's, at the lower cutoff. Structures and charges are r²SCAN's. A metal counts as bonded to O and to H within 2.65 and 2.45 Å for In, 2.35 and 2.2 Å for Ga, 2.6 and 2.35 Å for Sn and 2.5 and 2.25 Å for Zn. A bond to O is broken or made if it passes that by 0.15 Å on both sides. Coordinates are in Å from the O, the vacant site, the H or the middle of two H.", "film's_making": "The film is modelled by 6 cubic and periodic cells of 145 atoms, with no surface and no hydrogen of their own. They're fully oxidised (In at +3, Ga at +3, Sn at +4, Zn at +2), so no cation dopes them, and they have no carriers. A learned potential cooled each from a melt, at 30 K/ps from 1,900 to 700 K, at no pressure. Its cations began mixed at random, and cells so small can't show whether they would separate. 1 more of this film's cells was dropped for beginning to crystallise. r²SCAN relaxed the cells to zero pressure, though a cube keeps a shear stress, mostly of 1 to 2 GPa, and aged them: it put a vacancy (neutral, and +2) or a proton at each O, or a hydride beside each metal atom, relaxed, undid that and relaxed again, and kept forms that were over 0.04 eV lower with no O–O or metal–metal bond. A wider search can still find lower ones. A sputtered or ALD film isn't made so, and its structure may differ.", "known_errors": "A random sample of defects was repeated, across some tens of amorphous oxides of In or Sn with various other cations. At the same structures, 55 r²SCAN barriers differed in VASP by 0.04 eV (root mean square; 5% of their mean). Against the RPA at the same structures, 227 barriers differed by 14% of their mean in r²SCAN, 8% in HSE06, 7% in DD-PBE0 and 18% in HISS (root mean squares). On average r²SCAN's were 7% lower, and HISS's 7% higher. The following tests are of the same methods in amorphous In–Ga–Zn oxides, and not in this film. At 34 sites r²SCAN's search was repeated with twice the effort and another seed. Of their 50 lowest barriers, 37 stayed within 0.05 eV. The rest moved by a median of 24%, and three several-fold, mostly as the defect began in another form. At the full cutoff and with opposite finite differences, 12 hops' r²SCAN prefactors moved by 0.08 of a decade (root mean square; 20%), but the harmonic approximation itself wasn't tested. Converged again in cells eight times as large, in r²SCAN at the lower cutoff, 61 barriers moved by 0.10 eV (root mean square; 12% of their mean), and most where the defect rearranges the film widely. Nine more had saddles whose filled level lay over r²SCAN's conduction edge or within 0.3 eV of it, and at least four of those ionised. Even with their electrons kept at the defect, the nine fell by 25% on average (17% in HSE06 at those structures), and two by over 75%. ", "lab_check": "Nothing that this method gives for defects in this film has been checked against measurements. Against six measured amorphous oxides with Sn or Mg, HSE06's gaps were on average 31% too narrow, and HISS's and DD-PBE0's 12 and 15% off (root mean squares). What follows is of the same method in oxides of In, Ga and Zn alone. We found no measured barrier or rate that is known to be this defect's, so these values are unchecked. Models of films' anneals and transistors' drift that were built on like calculations have missed their tests against measurements.", "cell": {"atoms": "In20 Ga10 Sn10 Zn20 O85", "side_Å": 12.18, "film's_density_g/cm³": 6.36}, "site": "cell 4, site 74 (In2GaZn), an O that was chosen at random, apart from its cell's others", "charges": [{"charge": "+2", "start": {"vacant_O_site_in_the_perfect_film,_which_isn't_the_chosen_one": {"its_metals_(and_how_many_O_each_has)": "Zn at 1.99 Å (5 O), In at 2.16 Å (6 O), In at 2.16 Å (6 O), In at 2.16 Å (6 O)", "Bader_charge_e": -1.28, "electron's_potential_energy_over_the_mean_at_O_eV": 0.32}}, "search": "21 relaxations at neighbouring places, 67 NEBs and 74 saddles", "hops": [{"hop": "the vacancy moves", "saddles_on_the_way": 5, "at_the_highest": "a rearrangement on the way", "film's_change": {"furthest_move": "Zn by 2.10 Å", "move_over_0.5_Å": "3 Zn, 14 O, 5 In and 1 Ga", "bonds_broken": "7 In–O, 1 Ga–O and 7 Zn–O", "bonds_made": "7 In–O, 1 Ga–O and 8 Zn–O"}, "saddle": {"its_unstable_mode_moves_most": "O", "moving_O's_metals": "Ga at 1.81 Å (4 O), In at 2.16 Å (6 O)", "atoms_within_3.5_Å_of_the_moving_O_xyz": "O 0.00 0.00 0.00; Ga 1.24 0.18 -1.30; In -1.99 -0.78 -0.35; O 0.02 1.22 -2.48; O -2.20 -0.14 1.83; Zn 0.55 2.27 1.70; In -1.26 2.41 -1.10; O -1.22 2.51 0.96; O 1.06 -2.81 -0.84; Ga -0.79 -0.38 3.01; O -1.43 -1.71 -2.25; O 0.37 -1.70 2.71; O 3.02 0.63 -0.98; In 1.15 -2.80 1.18; O -2.80 0.93 -1.36; O 1.55 -0.87 -2.81; O -1.66 -2.89 0.20", "imaginary_wavenumber_cm⁻¹": 50}, "end": {"metals_about_the_emptied_site": "In2GaZn"}, "end_over_the_start_eV": {"r²SCAN": 0.23, "HSE06": 0.42, "DD-PBE0": 0.43, "HISS": 0.55, "HSE06, relaxed": 0.39}, "barrier_eV": {"r²SCAN": 0.76, "HSE06": 0.87, "DD-PBE0": 0.87, "HISS": 0.89, "HSE06, relaxed": 0.86}, "barrier's_range_across_methods": {"eV": 0.13, "percent_of_their_mean": 16}, "repeats": [{"method": "Exact exchange with RPA correlation in our DFT code, on r²SCAN's orbitals, with a screening cutoff of 200 eV and at the same k-point and structures. The program warns of so coarse a mesh, but in one InGaZnO₄ cell a 2×2×2 one moved a level and two barriers by under 0.01 eV (about 1% of a barrier).", "barrier_eV": 0.94}], "zero-point_change_eV": -0.05, "other_saddles_that_slow_it": [{"over_r²SCAN's_highest_eV": {"r²SCAN": -0.01, "HSE06": 0.03, "DD-PBE0": 0.03, "HISS": 0.1}, "imaginary_wavenumber_cm⁻¹": 117, "zero-point_change_eV": -0.08, "prefactor_THz": {"100 °C": 21.0, "250 °C": 15.0, "400 °C": 13.0}}], "rates": {"100 °C": {"prefactor_THz": 4.7, "log10_of_the_rate_per_second": {"r²SCAN": 2.4, "HSE06": 0.8, "DD-PBE0": 0.7, "HISS": -0.1, "HSE06, relaxed": 0.9}, "range_in_decades": 2.5}, "250 °C": {"prefactor_THz": 3.9, "log10_of_the_rate_per_second": {"r²SCAN": 5.2, "HSE06": 4.1, "DD-PBE0": 4.0, "HISS": 3.5, "HSE06, relaxed": 4.1}, "range_in_decades": 1.7}, "400 °C": {"prefactor_THz": 3.6, "log10_of_the_rate_per_second": {"r²SCAN": 6.8, "HSE06": 5.9, "DD-PBE0": 5.9, "HISS": 5.5, "HSE06, relaxed": 6.0}, "range_in_decades": 1.3}}, "notes": ["Its rates count the other saddle given too, while the barrier and the prefactor beside them are those of r²SCAN's highest alone. A height over it is from single points at both saddles, as the search left them, with spin tested only at a narrow gap. Relaxed HSE06 takes HSE06's."]}, {"hop": "the vacancy moves", "saddles_on_the_way": 1, "film's_change": {"furthest_move": "O by 1.80 Å", "move_over_0.5_Å": "3 O, 2 Zn and 1 Ga", "bonds_broken": "5 In–O and 2 Zn–O", "bonds_made": "1 In–O and 3 Zn–O"}, "saddle": {"its_unstable_mode_moves_most": "O", "moving_O's_metals": "Ga at 1.83 Å (4 O), In at 2.11 Å (6 O), In at 2.34 Å (6 O), In at 2.60 Å (7 O)", "atoms_within_3.5_Å_of_the_moving_O_xyz": "O 0.00 0.00 0.00; Ga 0.25 0.44 1.76; In -1.54 -0.98 -1.07; In 1.32 -0.22 -1.91; O -0.73 0.55 -2.30; In -0.17 2.51 -0.68; O 0.45 -2.11 -1.68; O -0.25 2.25 1.64; O 2.12 0.28 1.83; O 1.66 1.89 -1.46; O -0.92 -0.44 2.91; In 0.78 -3.11 0.13; O -2.69 -1.76 0.58", "imaginary_wavenumber_cm⁻¹": 109}, "end": {"metals_about_the_emptied_site": "In3Ga"}, "end_over_the_start_eV": {"r²SCAN": 0.52, "HSE06": 0.51, "DD-PBE0": 0.51, "HISS": 0.48, "HSE06, relaxed": 0.51}, "barrier_eV": {"r²SCAN": 0.77, "HSE06": 0.82, "DD-PBE0": 0.83, "HISS": 0.92, "HSE06, relaxed": 0.83}, "barrier's_range_across_methods": {"eV": 0.15, "percent_of_their_mean": 18}, "zero-point_change_eV": -0.05, "rates": {"100 °C": {"prefactor_THz": 44.0, "log10_of_the_rate_per_second": {"r²SCAN": 3.2, "HSE06": 2.5, "DD-PBE0": 2.4, "HISS": 1.2, "HSE06, relaxed": 2.5}, "range_in_decades": 2.0}, "250 °C": {"prefactor_THz": 38.0, "log10_of_the_rate_per_second": {"r²SCAN": 6.2, "HSE06": 5.7, "DD-PBE0": 5.6, "HISS": 4.7, "HSE06, relaxed": 5.6}, "range_in_decades": 1.4}, "400 °C": {"prefactor_THz": 36.0, "log10_of_the_rate_per_second": {"r²SCAN": 7.8, "HSE06": 7.4, "DD-PBE0": 7.3, "HISS": 6.7, "HSE06, relaxed": 7.3}, "range_in_decades": 1.1}}}, {"hop": "the vacancy moves", "saddles_on_the_way": 2, "film's_change": {"furthest_move": "O by 2.94 Å", "move_over_0.5_Å": "3 O and 4 Zn", "bonds_broken": "1 In–O and 4 Zn–O", "bonds_made": "2 In–O, 1 Ga–O and 3 Zn–O"}, "saddle": {"its_unstable_mode_moves_most": "O", "moving_O's_metals": "Zn at 1.87 Å (4 O), Zn at 2.00 Å (5 O), In at 2.19 Å (6 O)", "atoms_within_3.5_Å_of_the_moving_O_xyz": "O 0.00 0.00 0.00; Zn 1.70 0.63 0.48; Zn -0.27 -1.22 1.56; In -2.00 -0.08 -0.87; Ga 0.59 -2.28 -1.11; O -2.24 -1.09 0.95; O 1.78 -0.86 1.80; O -0.76 -1.41 -2.15; O -0.41 -3.03 0.31; O -1.36 1.22 -2.49; O 2.99 0.47 -1.30; O 0.76 3.14 -0.70; O 2.44 -2.23 -0.76", "imaginary_wavenumber_cm⁻¹": 116}, "end": {"metals_about_the_emptied_site": "Zn4"}, "end_over_the_start_eV": {"r²SCAN": 0.75, "HSE06": 0.82, "DD-PBE0": 0.81, "HISS": 0.85, "HSE06, relaxed": 0.81}, "barrier_eV": {"r²SCAN": 0.97, "HSE06": 1.04, "DD-PBE0": 1.04, "HISS": 1.06, "HSE06, relaxed": 1.06}, "barrier's_range_across_methods": {"eV": 0.1, "percent_of_their_mean": 9}, "zero-point_change_eV": 0.04, "rates": {"100 °C": {"prefactor_THz": 0.043, "log10_of_the_rate_per_second": {"r²SCAN": -2.4, "HSE06": -3.5, "DD-PBE0": -3.4, "HISS": -3.7, "HSE06, relaxed": -3.7}, "range_in_decades": 1.3}, "250 °C": {"prefactor_THz": 0.051, "log10_of_the_rate_per_second": {"r²SCAN": 1.4, "HSE06": 0.7, "DD-PBE0": 0.7, "HISS": 0.5, "HSE06, relaxed": 0.5}, "range_in_decades": 0.9}, "400 °C": {"prefactor_THz": 0.055, "log10_of_the_rate_per_second": {"r²SCAN": 3.5, "HSE06": 2.9, "DD-PBE0": 3.0, "HISS": 2.8, "HSE06, relaxed": 2.8}, "range_in_decades": 0.7}}}]}, {"charge": "0", "start": {"vacant_O_site_in_the_perfect_film": {"its_metals_(and_how_many_O_each_has)": "Ga at 1.87 Å (4 O), Zn at 2.11 Å (5 O), In at 2.28 Å (6 O), In at 2.57 Å (6 O)", "Bader_charge_e": -1.29, "electron's_potential_energy_over_the_mean_at_O_eV": 0.26}, "trapped_electrons": {"of_the_highest_filled_level": "Ga with 3 O has 22% (and gains 0.64 e), In with 5 O has 11% (and gains 0.33 e)", "closest_of_those_metals": "Ga–In at 2.85 Å, against 3.24 in the perfect film"}}, "search": "13 relaxations at neighbouring places, 13 NEBs and 13 saddles", "ionising": "It can give electrons to the conduction band. In r²SCAN the lowest such way found has its top 0.08 eV over the start. That is only an upper bound, and has no rate, since the band lies well over its true edge at this k-point.", "hops": "None with a converged saddle and its electrons trapped all the way was found within about 3.5 eV, which doesn't show that there is none.", "notes": ["The search went on past any minimum in which its electrons stayed on the same two metals, or in the same lone pair of a Sn, Sb or Ge, and counted that as its own site."]}], "note_on_the_runs": "A run of rough relaxations has up to four, with the time of all and the steps of the longest.", "run_times": ["rough r²SCAN relaxations of a search, in our DFT code, 11 runs (144 atoms): 175 to 1,014 s each on 4 vCPUs (AMD EPYC, Intel Xeon).", "rough r²SCAN bands, with their saddles and descents, in our DFT code, 80 runs (144 atoms): 109 to 7,234 s each on 4 vCPUs (AMD EPYC, Intel Xeon).", "r²SCAN saddle search and single point, in our DFT code, 4 runs (144 atoms): 194 to 779 s each on 8 vCPUs (AMD EPYC, Intel Xeon).", "single points in HSE06, DD-PBE0, HISS, with the search for lower states, in our DFT code, 6 runs (144 atoms): 39 to 45 s each on one H100.", "HSE06 saddle search and single point, in our DFT code, 3 runs (144 atoms): 26 to 37 s each on one H100.", "r²SCAN relaxation and single point, in our DFT code, 3 runs (144 atoms): 211 to 425 s each on 8 vCPUs (AMD EPYC, Intel Xeon).", "HSE06 relaxation and single point, in our DFT code, 3 runs (144 atoms): 23 to 24 s each on one H100.", "the whole cell's rough r²SCAN force constants, by finite differences, in our DFT code, 5 runs (144 atoms): 142 to 166 s each on one H100.", "single point with r²SCAN, then the RPA, in our DFT code, 2 runs (144 atoms): 65 to 71 s each on one H100.", "single points in r²SCAN, HSE06, DD-PBE0, HISS, with the search for lower states, in our DFT code, 2 runs (144 atoms): 38 to 76 s each on one H100."]}